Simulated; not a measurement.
{"material": "F-43m BP(110) on P6₃/m AcCl₃(11-20)", "family": "junctions of semiconductors and insulators", "design": {"substrate": "AcCl3", "film": "BP", "fit": 1}, "method": "One abrupt interface between two stoichiometric slabs in vacuum, at 0 K, with the film strained to the substrate. Indices are on the axes of each space group's standard setting. Each crystal was relaxed beforehand in r²SCAN+rVV10 in VASP. The learned potential PET-MAD ranked its faces and endings, and with D3 chose the arrangement, and but for magnetic metals and some other magnets set the film's thinning and inner displacements and each slab's far face, which DFT holds as they are. r²SCAN+rVV10 in our DFT code (PAW, 480 eV, dipole correction) relaxed up to 6 Å on each side of the interface, and the same atoms of each slab alone, for up to three pairs of endings. The values are those of the pair with the highest work of separation less the cost of its two cuts, which is the potential's less what the bare slabs gain in DFT. Band edges are those of the unstrained bulk crystals in HSE06, plus any spin–orbit shift from r²SCAN in VASP, lined up by the atoms' potentials in each slab's middle, and followed to the interface along any field there.", "check_against_measurements": {"summary": "The valence offsets were compared with published measurements on 103 pairs, whatever face was measured, and the conduction offsets on 40, many of them derived from measured gaps. They were 0.91 and 0.93 eV off (root mean square). Half of the valence offsets were within 0.38 eV, but 19 missed by over 1 eV, and the worst by 3.9 eV. Sorted afterwards, those with a face that is said to be made neutral by a partly filled plane, or with a warning of a field, did no better than predicting no change, and those with a gap of over 6 eV were about 1.2 eV off. The work and the dipole are unchecked. About a fifth of the library was added after this comparison: most of its magnets, ordered alloys and semimetals, every crystal of over 24 atoms, and those with Pr, Nd or a noble gas.", "properties": {"valence offset": {"bar": "missed, with a mean error in a change of 0.92 eV, against a bar of 0.35 and 1.76 for predicting no change", "least_change_taken_as_resolved": "0.95 eV"}, "conduction offset": {"bar": "missed, with a mean error in a change of 0.70 eV, against a bar of 0.35 and 1.42 for predicting no change", "least_change_taken_as_resolved": "0.95 eV"}}}, "known_limit": "Our DFT code often warns that a k-mesh, which is shifted off Γ, lacks the crystal's symmetry. For 107 bulk crystals with that warning, the HSE06 gaps were within 0.1 eV of VASP's. Its effect on the slabs is untested.", "warnings": ["Nothing tests how far the two crystals would react in time, or whether this interface could be grown. Other faces, endings or oxygen contents can give very different values."], "caution": "Some of these results are doubtful; see the notes after them.", "substrate": {"formula": "AcCl3", "space_group": "P6_3/m", "lattice_lengths_A": [7.61, 7.61, 4.552], "face": "(11-20)", "cells_in_the_ending": 1, "outer_planes_before_relaxing": "Cl, Cl at 0.8 Å, Cl at 1.2 Å, Ac₂ at 2.0 Å (the cut goes through a plane of Cl₂, and leaves it partly filled, with Cl)", "on_the_relaxed_bare_face": "each element's outermost atom lies at a depth of 0.0 Å for Cl and 1.9 Å for Ac", "hse06_gap_eV": 6.28, "r2scan_rvv10_gap_without_spin_orbit_coupling_eV": 5.55, "spin_orbit_coupling_included": true, "bare_ionisation_energy_eV": 8.65, "bare_electron_affinity_eV": 2.37}, "film": {"formula": "BP", "space_group": "F-43m", "lattice_lengths_A": [4.527, 4.527, 4.527], "face": "(110)", "cells_in_the_ending": 1, "outer_planes_before_relaxing": "BP, BP at 1.6 Å", "on_the_relaxed_bare_face": "each element's outermost atom lies at a depth of 0.0 Å for P and 0.5 Å for B", "note": "The lattice lengths are the unstrained crystal's, and the bare levels the strained film's.", "hse06_gap_eV": 1.95, "r2scan_rvv10_gap_without_spin_orbit_coupling_eV": 1.38, "spin_orbit_coupling_included": false, "bare_ionisation_energy_eV": 6.23, "bare_electron_affinity_eV": 4.28}, "fit": "4 cells of BP(110) on 1 of AcCl₃(11-20), with [001] along [0001], in 60.0 Å² and 152 atoms; the film is strained by +2.9% and +0.6% in the plane and −0.2% along its normal", "values": {"valence_offset_eV": 2.79, "conduction_offset_eV": -1.53, "work_of_separation_J_per_m2": 0.27, "shortest_distance_across_A": 1.94, "interface_dipole_eV": 0.37, "alignment": "straddling (type I), with the lower conduction edge in BP and the higher valence edge in BP"}, "standard_errors": {}, "definitions": {"valence_offset_eV": "The film's valence edge less the substrate's.", "conduction_offset_eV": "The film's conduction edge less the substrate's.", "work_of_separation_J_per_m2": "The energy to part the interface into two relaxed slabs, with the film still strained.", "shortest_distance_across_A": "The shortest distance between an atom of the substrate and one of the film.", "interface_dipole_eV": "How far joining raises the film's levels against the substrate's, from where a common vacuum level puts them."}, "search": ["the learned potential PET-MAD, with D3's dispersion, relaxed 32 placings, and has a work of separation of 0.42 J/m² for this one", "AcCl₃ ends, before relaxing and in one cell of its face, in Cl, Cl at 0.8 Å, Cl at 1.2 Å, Ac₂ at 2.0 Å (the cut goes through a plane of Cl₂, and leaves it partly filled, with Cl)", "BP ends, before relaxing and in one cell of its face, in BP, BP at 1.6 Å"], "other_endings": [], "bonding": "shortest distance across 1.94 Å (B–Cl, the film's atom first); contacts within 1.17 times their covalent radii and 0.7 Å of both atoms' shortest: B–Cl 1.7 per nm² at 1.94 Å, P–Ac 3.3 per nm² at 3.40–3.66 Å", "structure": {"cell_A": [[4.552, 0.0, 0.0], [0.0, 13.18, 0.0], [0.0, 0.0, 56.0]], "symbols": "Cl Cl Cl Ac Ac Cl Cl Cl Cl Cl Cl Ac Ac Cl Cl Cl Cl Cl Cl Ac Ac Cl Cl Cl Cl Cl Cl Ac Ac Cl Cl Cl Cl Cl Cl Ac Ac Cl Cl Cl B P B P B P B P B P B P B P B P B P B P B P B P B P B P B P B P B P B P B P B P B P B P B P B P B P B P B P B P B P B P B P B P B P B P B P B P B P B P B P B P B P B P B P B P B P B P B P B P B P B P B P B P B P B P B P B P", "substrate_atoms": 40, "positions_from_the_learned_potential_A": [[3.41, 11.06, 7.47], [1.14, 0.57, 8.14], [1.13, 3.83, 8.45], [3.41, 2.17, 9.45], [1.13, 11.06, 9.4], [3.42, 9.1, 10.1], [3.42, 12.6, 10.68], [3.42, 4.65, 11.1], [1.14, 1.87, 11.42], [1.14, 7.18, 11.87], [1.14, 10.66, 12.36], [3.41, 8.79, 13.07], [1.14, 4.39, 13.07], [3.41, 2.54, 13.88], [3.41, 6.02, 14.27], [3.41, 11.21, 14.87], [1.14, 8.56, 15.08], [1.14, 0.57, 15.68], [1.14, 4.05, 16.07], [3.41, 2.2, 16.88], [1.14, 10.98, 16.88], [3.41, 9.13, 17.69], [3.41, 12.61, 18.08], [3.41, 4.62, 18.68], [1.14, 1.97, 18.89], [1.14, 7.16, 19.48], [1.14, 10.64, 19.88], [3.41, 8.79, 20.68], [1.14, 4.39, 20.68], [3.42, 2.45, 21.33], [3.42, 5.93, 21.91], [3.43, 11.19, 22.43], [1.15, 8.41, 22.58], [1.16, 0.45, 23.18], [1.14, 3.87, 23.65], [3.43, 2.0, 24.25], [1.16, 10.73, 24.55], [3.43, 8.98, 25.04], [3.48, 12.58, 25.46], [3.53, 4.19, 26.09], [0.02, 5.52, 48.08], [3.64, 3.87, 48.53], [2.53, 3.87, 46.83], [1.43, 5.52, 46.82], [0.24, 5.52, 45.21], [3.67, 3.87, 45.22], [2.52, 3.87, 43.62], [1.39, 5.52, 43.62], [0.24, 5.52, 42.02], [3.67, 3.87, 42.02], [2.52, 3.87, 40.43], [1.39, 5.52, 40.43], [0.24, 5.52, 38.83], [3.67, 3.87, 38.83], [2.52, 3.87, 37.23], [1.39, 5.52, 37.23], [0.24, 5.52, 35.64], [3.67, 3.87, 35.64], [2.52, 3.87, 34.04], [1.39, 5.52, 34.04], [0.25, 5.52, 32.44], [3.67, 3.87, 32.43], [2.52, 3.87, 30.82], [1.39, 5.52, 30.84], [0.24, 5.53, 29.24], [3.68, 3.88, 29.22], [2.48, 3.93, 27.67], [1.38, 5.59, 27.65], [0.02, 8.82, 48.08], [3.64, 7.17, 48.53], [2.53, 7.17, 46.83], [1.43, 8.82, 46.82], [0.24, 8.81, 45.21], [3.67, 7.17, 45.22], [2.52, 7.17, 43.62], [1.39, 8.81, 43.62], [0.24, 8.81, 42.02], [3.67, 7.17, 42.02], [2.52, 7.17, 40.43], [1.39, 8.81, 40.43], [0.24, 8.81, 38.83], [3.67, 7.17, 38.83], [2.52, 7.17, 37.23], [1.39, 8.81, 37.23], [0.24, 8.81, 35.64], [3.67, 7.17, 35.64], [2.52, 7.17, 34.04], [1.39, 8.81, 34.04], [0.24, 8.81, 32.45], [3.67, 7.16, 32.45], [2.52, 7.17, 30.86], [1.4, 8.81, 30.87], [0.26, 8.82, 29.28], [3.71, 7.18, 29.26], [2.31, 7.2, 27.99], [1.39, 8.86, 27.61], [0.02, 12.11, 48.08], [3.64, 10.46, 48.53], [2.53, 10.46, 46.83], [1.43, 12.11, 46.82], [0.24, 12.11, 45.21], [3.67, 10.46, 45.22], [2.52, 10.46, 43.62], [1.39, 12.11, 43.62], [0.24, 12.11, 42.02], [3.67, 10.46, 42.02], [2.52, 10.46, 40.43], [1.39, 12.11, 40.43], [0.24, 12.11, 38.83], [3.67, 10.46, 38.83], [2.52, 10.46, 37.23], [1.39, 12.11, 37.23], [0.24, 12.11, 35.64], [3.67, 10.46, 35.64], [2.52, 10.46, 34.04], [1.39, 12.11, 34.04], [0.25, 12.12, 32.45], [3.68, 10.46, 32.46], [2.51, 10.46, 30.88], [1.4, 12.12, 30.86], [0.24, 12.11, 29.28], [3.73, 10.46, 29.31], [2.33, 10.45, 28.08], [1.39, 12.06, 27.65], [0.02, 2.22, 48.08], [3.64, 0.58, 48.53], [2.53, 0.58, 46.83], [1.43, 2.22, 46.82], [0.24, 2.22, 45.21], [3.67, 0.58, 45.22], [2.52, 0.58, 43.62], [1.39, 2.22, 43.62], [0.24, 2.22, 42.02], [3.67, 0.58, 42.02], [2.52, 0.58, 40.43], [1.39, 2.22, 40.43], [0.24, 2.22, 38.83], [3.67, 0.58, 38.83], [2.52, 0.58, 37.23], [1.39, 2.22, 37.23], [0.24, 2.22, 35.64], [3.67, 0.58, 35.64], [2.52, 0.58, 34.04], [1.39, 2.22, 34.04], [0.25, 2.23, 32.43], [3.68, 0.58, 32.44], [2.52, 0.59, 30.85], [1.39, 2.23, 30.82], [0.26, 2.23, 29.18], [3.7, 0.58, 29.23], [2.31, 0.57, 27.95], [1.4, 2.2, 27.47]], "relaxed_positions_A": [[3.41, 11.06, 7.47], [1.14, 0.57, 8.14], [1.13, 3.83, 8.45], [3.41, 2.17, 9.45], [1.13, 11.06, 9.4], [3.42, 9.1, 10.1], [3.42, 12.6, 10.68], [3.42, 4.65, 11.1], [1.14, 1.87, 11.42], [1.14, 7.18, 11.87], [1.14, 10.66, 12.36], [3.41, 8.79, 13.07], [1.14, 4.39, 13.07], [3.41, 2.54, 13.88], [3.41, 6.02, 14.27], [3.41, 11.21, 14.87], [1.14, 8.56, 15.08], [1.14, 0.57, 15.68], [1.14, 4.05, 16.07], [3.41, 2.2, 16.88], [1.14, 10.98, 16.88], [3.41, 9.13, 17.69], [3.41, 12.61, 18.08], [3.41, 4.62, 18.68], [1.14, 1.97, 18.89], [1.14, 7.16, 19.48], [1.14, 10.64, 19.88], [3.41, 8.79, 20.68], [1.14, 4.39, 20.68], [3.42, 2.48, 21.38], [3.41, 5.96, 21.9], [3.42, 11.15, 22.49], [1.14, 8.47, 22.64], [1.16, 0.46, 23.24], [1.14, 3.89, 23.66], [3.44, 2.04, 24.28], [1.14, 10.77, 24.57], [3.42, 9.08, 25.19], [3.45, 12.63, 25.52], [3.49, 4.21, 26.13], [0.03, 5.53, 48.15], [3.66, 3.88, 48.6], [2.54, 3.88, 46.9], [1.44, 5.53, 46.89], [0.25, 5.53, 45.28], [3.68, 3.88, 45.29], [2.53, 3.88, 43.69], [1.41, 5.53, 43.69], [0.26, 5.53, 42.09], [3.68, 3.88, 42.09], [2.53, 3.88, 40.5], [1.41, 5.53, 40.5], [0.26, 5.53, 38.9], [3.68, 3.88, 38.9], [2.53, 3.88, 37.3], [1.41, 5.53, 37.3], [0.26, 5.53, 35.7], [3.68, 3.88, 35.7], [2.53, 3.88, 34.11], [1.41, 5.53, 34.11], [0.26, 5.52, 32.51], [3.68, 3.88, 32.49], [2.54, 3.88, 30.88], [1.4, 5.52, 30.9], [0.25, 5.54, 29.3], [3.69, 3.88, 29.26], [2.46, 3.93, 27.75], [1.35, 5.59, 27.67], [0.03, 8.82, 48.15], [3.66, 7.17, 48.6], [2.54, 7.17, 46.9], [1.44, 8.82, 46.89], [0.25, 8.82, 45.28], [3.68, 7.18, 45.29], [2.53, 7.17, 43.69], [1.41, 8.82, 43.69], [0.26, 8.82, 42.09], [3.68, 7.17, 42.09], [2.53, 7.17, 40.5], [1.41, 8.82, 40.5], [0.26, 8.82, 38.9], [3.68, 7.17, 38.9], [2.53, 7.17, 37.3], [1.41, 8.82, 37.3], [0.26, 8.82, 35.7], [3.68, 7.17, 35.7], [2.53, 7.17, 34.11], [1.41, 8.82, 34.11], [0.25, 8.82, 32.52], [3.68, 7.17, 32.51], [2.52, 7.17, 30.92], [1.41, 8.82, 30.93], [0.26, 8.82, 29.35], [3.72, 7.18, 29.32], [2.3, 7.19, 28.08], [1.37, 8.85, 27.68], [0.03, 12.12, 48.15], [3.66, 10.47, 48.6], [2.54, 10.47, 46.9], [1.44, 12.12, 46.89], [0.25, 12.12, 45.28], [3.68, 10.47, 45.29], [2.53, 10.47, 43.69], [1.41, 12.12, 43.69], [0.26, 12.12, 42.09], [3.68, 10.47, 42.09], [2.53, 10.47, 40.5], [1.41, 12.12, 40.5], [0.26, 12.12, 38.9], [3.68, 10.47, 38.9], [2.53, 10.47, 37.3], [1.41, 12.12, 37.3], [0.26, 12.12, 35.7], [3.68, 10.47, 35.7], [2.53, 10.47, 34.11], [1.41, 12.12, 34.11], [0.26, 12.12, 32.51], [3.69, 10.47, 32.52], [2.52, 10.47, 30.95], [1.4, 12.12, 30.92], [0.24, 12.1, 29.34], [3.73, 10.46, 29.37], [2.32, 10.45, 28.15], [1.37, 12.07, 27.71], [0.03, 2.23, 48.15], [3.66, 0.58, 48.6], [2.54, 0.58, 46.9], [1.44, 2.23, 46.89], [0.25, 2.23, 45.28], [3.68, 0.58, 45.29], [2.53, 0.58, 43.69], [1.41, 2.23, 43.69], [0.26, 2.23, 42.09], [3.68, 0.58, 42.09], [2.53, 0.58, 40.5], [1.41, 2.23, 40.5], [0.26, 2.23, 38.9], [3.68, 0.58, 38.9], [2.53, 0.58, 37.3], [1.41, 2.23, 37.3], [0.26, 2.23, 35.7], [3.68, 0.58, 35.7], [2.53, 0.58, 34.11], [1.41, 2.23, 34.11], [0.26, 2.24, 32.49], [3.68, 0.59, 32.5], [2.52, 0.59, 30.91], [1.41, 2.24, 30.87], [0.27, 2.23, 29.25], [3.72, 0.58, 29.3], [2.3, 0.57, 28.03], [1.39, 2.21, 27.53]], "largest_force_eV_per_A": 0.07}, "notes_on_the_results": {"warnings": ["AcCl₃'s bare levels, and so the dipole, are those of its partly filled plane, and may be far from a real surface's. So may the line-up, where the crystals hardly bond.", "The joined cell has rearranged, moving an atom of Cl in AcCl₃ by 3.3 Å, and another search could end elsewhere.", "The crystals have begun to react or mix, and the values include that. These atoms have lost at least half of their shortest bonds to their own crystal, and are bonded to the other: 1 Cl of AcCl₃ (from Ac to B)."]}, "run_times": ["structure search with the learned potential PET-MAD and D3 (152 atoms): 445 s on 16 vCPUs (AMD EPYC).", "r²SCAN+rVV10 potentials and edges of a bulk crystal in our DFT code (8 atoms): 9 s on 16 vCPUs (Intel Xeon).", "HSE06 band edges of a bulk crystal in our DFT code (8 atoms): 82 s on 16 vCPUs (AMD EPYC).", "r²SCAN+rVV10 potentials and edges of a bulk crystal in our DFT code (2 atoms): 6 s on 16 vCPUs (Intel Xeon).", "HSE06 band edges of a bulk crystal in our DFT code (2 atoms): 7 s on 16 vCPUs (Intel Xeon).", "r²SCAN+rVV10 relaxation of a slab in our DFT code, 2 runs (40 to 152 atoms): 136 to 2,079 s each on 16 vCPUs (Intel Xeon).", "r²SCAN+rVV10 single point of a slab in our DFT code, 2 runs (40 to 152 atoms): 78 to 898 s each on 16 vCPUs (Intel Xeon).", "r²SCAN+rVV10 relaxation of a slab in our DFT code (112 atoms): 86 s on 16 vCPUs (Intel Xeon).", "r²SCAN+rVV10 single point of a slab in our DFT code (112 atoms): 151 s on 16 vCPUs (Intel Xeon)."]}